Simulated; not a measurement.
{"title": "Ordered monolayers of R–SO₃H (R = 1H,1H,2H,2H-perfluorodecyl) on bare anatase TiO₂(101)", "method": "Plane-wave PAW DFT in VASP 6.6.1, at 0 K with no vibrations. rev-vdW-DF2 relaxed the structures, and r²SCAN+rVV10, optB88-vdW and BEEF-vdW are single points on those. The three vdW-DFs use VASP's recommended PAW datasets at 500 eV, and r²SCAN+rVV10 harder ones at 600 eV. The single points have real-space projectors, a dipole correction and on a metal a finer mesh of k-points than the relaxations. Smearing is Gaussian, of 0.15 eV on a metal and otherwise 0.03, and energies are extrapolated to none. At each density, rigid molecules with extended chains were packed from random starts, the learned potential PET-MAD-S with D3 relaxed and varied the best of those, and DFT relaxed the lowest few. The free molecule is the lowest of up to four conformers, with its chain extended. A second search on the potential began from the lowest arrangements of the heads and their protons that it had found with ethyl tails.", "known_errors": "This kind of calculation missed our marks against measured monolayers, each of which was compared at its measured density, or else at the one with the lowest energy per molecule. For 33 layers the change of work function was off by 0.5 to 0.6 eV (69 to 87%, by the functional), mostly too negative, which is about as poor as guessing one value. Only 8 of those were measured from a clean face, and there rev-vdW-DF2 was off by 0.4 eV (56%). The tilts of 22 were off by 23° (109%), mostly too large. The thicknesses of 13 were off by 18%, and the densities of 18 by 19%, both mostly too small. The energies are unchecked. A second, harder search of 55 random layers found a packing over 0.1 eV lower for 3 of them, by up to 0.3 eV (16%). It moved their changes of work function, which depend strongly on the packing, by about 0.14 eV (12%) on average, and by up to 1.6 eV. Finer k-points moved 16 layers' energies by at most 0.02 eV (0.3% on average). The layer is a perfect crystal with at most three molecules in its cell, on a flat face. So small a cell can space the heads unevenly, which overstates a layer's crowding. A real layer has disordered chains, domains and pinholes, and may rebuild the face, as thiolates do on Cu, Ag and Au by binding adatoms. The search started from the stated form of the head, with acidic protons free to move, so another form may be lower. No barrier to forming the layer, or to its falling apart, was calculated. The energies leave out the entropy that a gas loses on binding, and any solvent, so they don't by themselves say which density forms. ", "face": {"name": "bare anatase TiO₂(101)", "made": "The slab was cut from the bulk crystal, with 4 corrugated layers, of which the lowest is held. Its back is bare and relaxed. It keeps the lattice constants of r²SCAN+rVV10, and was relaxed again in each layer's own cell."}, "molecule": {"formula": "C₁₀H₅F₁₇O₃S", "smiles": "OS(=O)(=O)CCC(F)(F)C(F)(F)C(F)(F)C(F)(F)C(F)(F)C(F)(F)C(F)(F)C(F)(F)F", "R": "1H,1H,2H,2H-perfluorodecyl"}, "equation": "R–SO₃H → RSO₃* + H*", "notation": "* marks what is on the face, and a negative energy is downhill from the clean face and the gas. The H* is on one of the face's anions. A tilt is from the face's normal, and the thickness runs from the clean face's highest atom to each molecule's highest, both other than H, and is averaged over the cell's molecules. The change of work function is that of the vacuum level over the face, against that under the slab. It leaves out band bending.", "layers": [{"molecules_per_nm²": 3.45, "area_per_molecule_Å²": 29.0, "molecules_in_the_cell": 2, "k_points": "2×3", "energy_of_the_equation_per_molecule_eV": {"rev-vdW-DF2": -2.4, "r²SCAN+rVV10": -2.74, "optB88-vdW": -3.03, "BEEF-vdW": -2.3}, "energy_per_area_in_rev-vdW-DF2_eV_per_nm²": -8.3, "change_of_work_function_eV": {"rev-vdW-DF2": 0.52, "r²SCAN+rVV10": 0.58, "optB88-vdW": 0.53, "BEEF-vdW": 0.64}, "tilt_of_each_tail_degrees": [29, 27], "thickness_Å": 14.8, "gauche_bonds_within_the_cell's_tails": 0, "each_molecule's_bonds_to_the_face_Å": ["O–Ti 2.06", "O–Ti 2.07, O–Ti 2.08"], "packings_relaxed_with_the_potential": 470, "DFT's_other_packings_above_it_eV_per_molecule": [0.06, 0.09, 0.28]}, {"molecules_per_nm²": 2.58, "area_per_molecule_Å²": 38.7, "molecules_in_the_cell": 1, "k_points": "3×3", "energy_of_the_equation_per_molecule_eV": {"rev-vdW-DF2": -2.45, "r²SCAN+rVV10": -2.85, "optB88-vdW": -3.08, "BEEF-vdW": -2.28}, "energy_per_area_in_rev-vdW-DF2_eV_per_nm²": -6.3, "change_of_work_function_eV": {"rev-vdW-DF2": 0.06, "r²SCAN+rVV10": 0.1, "optB88-vdW": 0.06, "BEEF-vdW": 0.15}, "tilt_of_each_tail_degrees": [50], "thickness_Å": 11.3, "gauche_bonds_within_the_cell's_tails": 0, "each_molecule's_bonds_to_the_face_Å": ["O–Ti 2.10, O–Ti 2.12"], "packings_relaxed_with_the_potential": 240, "DFT's_other_packings_above_it_eV_per_molecule": [0.01, 0.04]}, {"molecules_per_nm²": 2.07, "area_per_molecule_Å²": 48.4, "molecules_in_the_cell": 2, "k_points": "2×2", "energy_of_the_equation_per_molecule_eV": {"rev-vdW-DF2": -2.38, "r²SCAN+rVV10": -2.79, "optB88-vdW": -2.96, "BEEF-vdW": -2.1}, "energy_per_area_in_rev-vdW-DF2_eV_per_nm²": -4.9, "change_of_work_function_eV": {"rev-vdW-DF2": 0.18, "r²SCAN+rVV10": 0.22, "optB88-vdW": 0.18, "BEEF-vdW": 0.25}, "tilt_of_each_tail_degrees": [61, 54], "thickness_Å": 9.9, "gauche_bonds_within_the_cell's_tails": 1, "each_molecule's_bonds_to_the_face_Å": ["O–Ti 2.11, O–Ti 2.19", "O–Ti 2.10, O–Ti 2.13"], "packings_relaxed_with_the_potential": 479, "DFT's_other_packings_above_it_eV_per_molecule": [0.15, 0.22]}], "between_the_densities": {"molecules_per_nm²_with_the_lowest_energy_per_molecule": {"rev-vdW-DF2": 2.58, "r²SCAN+rVV10": 2.58, "optB88-vdW": 2.58, "BEEF-vdW": 3.45}, "one_density_is_within_0.05_eV_of_the_lowest_in_every_method": true, "energy_of_each_added_molecule_eV": {"from 2.07 to 2.58 per nm²": {"rev-vdW-DF2": -2.7, "r²SCAN+rVV10": -3.1, "optB88-vdW": -3.6, "BEEF-vdW": -3.0}, "from 2.58 to 3.45 per nm²": {"rev-vdW-DF2": -2.3, "r²SCAN+rVV10": -2.4, "optB88-vdW": -2.9, "BEEF-vdW": -2.3}}, "note": "An added molecule's energy is a small difference between two layers, which magnifies their errors several times."}, "structure_of_one_layer": {"molecules_per_nm²": 3.45, "cell_Å": [[-9.438, 5.124, 0.0], [-1.888, -5.124, 0.0], [0.0, 0.0, 48.0]], "atoms_Å": ["O -1.89 -3.60 1.00 held", "Ti -1.89 -2.00 1.88 held", "O -9.44 3.63 1.66 held", "O -1.89 -0.04 2.40 held", "Ti -1.89 -4.78 2.41 held", "O -1.89 -2.95 3.38 held", "O -9.44 5.03 4.48", "Ti -1.89 -3.47 5.32", "O -9.44 2.07 5.40", "O -1.89 -1.56 6.00", "Ti -9.44 3.94 6.07", "O -1.89 -4.49 6.89", "O -9.43 3.56 8.05", "Ti -1.89 -4.88 8.82", "O -9.44 0.64 8.93", "O -1.89 -3.01 9.55", "Ti -9.43 2.49 9.66", "O -9.44 4.34 10.43", "O -9.50 2.16 11.59", "Ti -9.44 4.03 12.34", "O -1.89 -0.70 12.50", "O -1.86 -4.44 13.23", "Ti -9.36 1.09 13.15", "O -9.42 2.88 13.93", "O -3.78 1.53 1.00 held", "Ti -5.66 -2.00 1.88 held", "O -3.78 -1.50 1.66 held", "O -5.66 -0.04 2.40 held", "Ti -3.78 0.34 2.41 held", "O -5.66 -2.95 3.38 held", "O -3.77 -0.09 4.49", "Ti -3.77 1.66 5.33", "O -3.77 -3.05 5.39", "O -5.66 -1.56 5.99", "Ti -3.77 -1.19 6.08", "O -3.76 0.63 6.90", "O -3.77 -1.57 8.07", "Ti -3.77 0.24 8.83", "O -1.88 0.63 8.96", "O -5.65 -3.02 9.54", "Ti -3.77 -2.63 9.68", "O -3.76 -0.81 10.45", "O -3.77 -2.99 11.70", "Ti -3.83 -1.09 12.38", "O -5.65 -0.77 12.46", "O -3.81 0.68 13.28", "Ti -1.88 1.10 13.28", "O -3.79 -2.21 14.03", "O -7.55 1.53 1.00 held", "Ti -7.55 3.12 1.88 held", "O -7.55 -1.50 1.66 held", "O -9.44 -0.04 2.40 held", "Ti -7.55 0.34 2.41 held", "O -7.55 2.17 3.38 held", "O -7.55 -0.09 4.48", "Ti -7.55 1.65 5.32", "O -5.66 2.07 5.39", "O -7.55 3.57 5.98", "Ti -7.55 -1.19 6.07", "O -7.55 0.63 6.88", "O -7.55 -1.58 8.02", "Ti -7.54 0.23 8.83", "O -5.65 0.62 8.92", "O -7.55 2.10 9.56", "Ti -5.66 2.49 9.64", "O -7.55 -0.82 10.38", "O -5.58 2.12 11.56", "Ti -7.52 -1.17 12.36", "O -9.44 -0.76 12.44", "O -7.54 0.79 12.79", "Ti -5.69 1.23 13.25", "O -5.66 2.92 13.90", "O -3.45 -0.89 16.47", "S -2.04 -0.53 16.31", "O -1.18 -1.70 16.09", "O -1.85 0.52 15.26", "C -1.42 0.25 17.79", "C -1.17 -0.79 18.89", "C -0.11 -0.29 19.85", "F 1.09 -0.14 19.18", "F -0.44 0.95 20.35", "C 0.11 -1.27 21.05", "F -1.12 -1.58 21.57", "F 0.67 -2.42 20.56", "C 1.00 -0.71 22.21", "F 2.14 -0.18 21.68", "F 0.30 0.28 22.83", "C 1.41 -1.78 23.29", "F 2.32 -2.62 22.72", "F 0.31 -2.51 23.64", "C 2.02 -1.15 24.59", "F 1.05 -0.43 25.21", "F 3.04 -0.31 24.23", "C 2.59 -2.19 25.63", "F 1.55 -2.97 26.05", "F 3.52 -2.97 25.02", "C 3.27 -1.53 26.88", "F 2.46 -0.57 27.42", "F 4.44 -0.95 26.48", "C 3.61 -2.54 28.03", "F 2.49 -3.01 28.61", "F 4.33 -3.58 27.56", "F 4.35 -1.89 28.96", "H -0.49 0.74 17.46", "H -2.14 1.03 18.08", "H -2.09 -1.01 19.44", "H -0.79 -1.72 18.44", "O -6.35 0.54 15.09", "S -7.61 0.76 15.89", "O -7.66 2.03 16.56", "O -8.84 0.47 15.06", "C -7.55 -0.56 17.09", "C -6.47 -0.19 18.11", "C -6.36 -1.20 19.23", "F -7.59 -1.56 19.71", "F -5.75 -2.37 18.78", "C -5.52 -0.62 20.42", "F -4.34 -0.14 19.89", "F -6.22 0.43 20.94", "C -5.15 -1.62 21.56", "F -6.26 -2.33 21.92", "F -4.22 -2.49 21.05", "C -4.57 -0.94 22.85", "F -5.58 -0.21 23.42", "F -3.56 -0.09 22.49", "C -4.01 -1.93 23.94", "F -3.11 -2.77 23.36", "F -5.06 -2.66 24.42", "C -3.29 -1.22 25.14", "F -2.07 -0.79 24.72", "F -4.02 -0.13 25.54", "C -3.10 -2.15 26.38", "F -2.63 -3.37 25.97", "F -4.30 -2.33 27.00", "C -2.11 -1.60 27.46", "F -0.84 -1.62 27.01", "F -2.44 -0.34 27.81", "F -2.18 -2.39 28.56", "H -8.55 -0.61 17.54", "H -7.36 -1.49 16.54", "H -5.48 -0.12 17.62", "H -6.70 0.79 18.56", "H -9.80 3.13 14.84", "H -3.81 -1.85 14.96"]}, "run_times": ["rev-vdW-DF2 relaxation of a molecule in VASP, with the learned potential PET-MAD-S choosing the steps, 3 runs (36 atoms): 554 to 1,291 s each on 32 vCPUs (AMD EPYC).", "single points of a molecule in VASP, in rev-vdW-DF2, optB88-vdW, BEEF-vdW (36 atoms): 1,272 s on 32 vCPUs (AMD EPYC).", "single points of a molecule in VASP, in r²SCAN+rVV10 (36 atoms): 409 s on 32 vCPUs (Intel Xeon).", "search over packings with the learned potential PET-MAD-S and D3, 12 runs (96 to 192 atoms): 881 to 3,597 s each on 32 vCPUs (AMD EPYC, Intel Xeon).", "rev-vdW-DF2 relaxation in VASP, with the learned potential PET-MAD-S choosing the steps, 16 runs (72 to 192 atoms): 538 to 6,297 s each on 32 vCPUs (AMD EPYC, Intel Xeon).", "single points in VASP, in rev-vdW-DF2, optB88-vdW, BEEF-vdW, 5 runs (72 to 192 atoms): 679 to 3,850 s each on 32 vCPUs (AMD EPYC, Intel Xeon).", "single points in VASP, in r²SCAN+rVV10, 6 runs (48 to 192 atoms): 847 to 5,315 s each on 32 vCPUs (AMD EPYC).", "single points in VASP, in rev-vdW-DF2, with spin, 3 runs (84 to 192 atoms): 783 to 3,364 s each on 32 vCPUs (AMD EPYC).", "search over packings with the learned potential PET-MAD-S and D3, 6 runs (60 to 84 atoms): 236 to 606 s each on 16 vCPUs (AMD EPYC, Intel Xeon).", "rev-vdW-DF2 relaxation in VASP, with the learned potential PET-MAD-S choosing the steps, 2 runs (48 atoms): 1,216 to 5,595 s each on 16 vCPUs (AMD EPYC).", "single points in VASP, in rev-vdW-DF2, optB88-vdW, BEEF-vdW (48 atoms): 981 s on 16 vCPUs (AMD EPYC)."]}